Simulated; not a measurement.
{"formula": "RbGd(SeO4)2", "space_group": "C2/m", "property": "effective masses", "method": {"name": "r²SCAN without spin–orbit coupling or phonons, as the bare bands' conductivity masses, averaged over each edge's carriers at 300 K", "program": "The DFT code and BoltzTraP2 26.3.1", "known_error": "We have no test on magnets or on bands as narrow as its holes', whose masses depend strongly on the functional, and whose real carriers often hop as small polarons."}, "notes": ["A carrier's mass is the harmonic mean over directions.", "The distance to the next band is the least at one k-point, among the states within 0.1 eV of the edge.", "A density-of-states mass is that of one band with both spins which would hold as many carriers.", "Spin–orbit coupling on its heavy atoms can change the masses markedly.", "The moments are held in their order, which a real crystal may have lost at 300 K. Another order, even of nearly the same energy, can halve or double a heavy mass.", "Coordinates of k are in the reciprocal axes of the conventional cell.", "The remaining notes are on the crystal's structure and ground state.", "The gap in r²SCAN is typically 20 to 30% too narrow, by our tests.", "r²SCAN can choose the wrong magnetic order, or give one to a crystal that really has none."], "caution": "Some of these results are doubtful; see the notes after them.", "structure": {"cell": {"a": 9.061, "b": 5.788, "c": 8.591, "beta": 93.74}, "sites": [["Rb", "2a", 0, 0, 0], ["Gd", "2c", 0, 0, 0.5], ["Se", "4i", 0.3725, 0, 0.7185], ["O", "4i", 0.2438, 0, 0.5737], ["O", "4i", 0.3093, 0, 0.8898], ["O", "8j", 0.0239, 0.2685, 0.3051]], "relaxed_in": "r²SCAN", "starting_structure": "a guess, made by putting other elements into another crystal's structure, and relaxing or resizing it with learned potentials"}, "values": {"electron_mass_mₑ": 0.73, "electron_masses_by_direction_mₑ": {"along b": 0.61, "at 9° from a": 0.74, "at 9° from the normal to the ab plane": 0.88}, "electron_density_of_states_mass_mₑ": 0.44, "effective_density_of_conduction_states_at_300_K_per_cm3": 7.2e+18, "conduction_bottom_at": "Γ", "distance_to_the_next_conduction_band_of_its_spin_eV": 1.15, "distance_to_the_conduction_bottom_of_the_other_spin_eV": 0.1, "hole_mass_mₑ": 7.5, "hole_masses_by_direction_mₑ": {"along b": 5.5, "at 7° from [10−1]": 5.8, "at 4° from [101]": 22}, "hole_density_of_states_mass_mₑ": 11, "effective_density_of_valence_states_at_300_K_per_cm3": 8.6e+20, "valence_top_at": "near k = (1, 0.17, 0)", "distance_to_the_next_valence_band_of_its_spin_eV": 0.0, "distance_to_the_valence_top_of_the_other_spin_eV": 0.02}, "ground_state": {"method": "r²SCAN", "program": "dft", "energy_above_hull_meV_per_atom": 0, "magnetic_order": "ferromagnetic", "kind_of_order_is_decided_in_this_method": false}, "notes_on_the_results": {"notes": ["HSE06 puts the valence top at zone-boundary point k = (1, 0, 0), so the holes' masses may differ from these.", "The remaining notes are on the crystal's structure and ground state.", "Learned potentials relaxed some other structures of this formula and put them higher, and DFT didn't calculate them, so one may still be lower.", "The magnetic order is undecided, since the lowest states are too close to rank with confidence.", "The gap depends on the order: in r²SCAN and on the same k-points, another state, with opposed spins and no net moment, has a gap that is 0.07 eV wider."]}, "run_times": {"this_property": ["r²SCAN single point with band energies, 6 runs (12 atoms, 192 k-points, spin-polarised): from 17 s (bands at 1 k-point) to 43 s (bands at 320 k-points) on 16 vCPUs (Intel Xeon), summing to 3.1 min.", "BoltzTraP2, band interpolation and Boltzmann transport (12 atoms, 20 bands, 551 irreducible k-points): 10 s on 4 vCPUs (Intel Xeon).", "Together these used 51 vCPU-minutes."]}}